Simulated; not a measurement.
{"formula": "RaGdAgS3", "space_group": "C2/m", "property": "magnetic ordering temperature, exchange couplings and magnons", "method": {"name": "r²SCAN+rVV10 fit to collinear orders' energies, with a classical Monte Carlo", "program": "The DFT code and UppASD 6.0.2", "known_error": "Our tests had too few crystals with such spins to give its error."}, "notes": ["These values belong to the calculated collinear order, which may well not be the real one, and another order would have others.", "The couplings are from the energies of collinear orders, with the relaxed crystal held. 13 runs were made, in cells of up to 24 atoms. The k-meshes have 18 to 36 points.", "The model leaves out anisotropy, which can hold a collinear order against a small gain.", "The Curie–Weiss temperature is much rougher than an ordering temperature, and can have the wrong sign where couplings compete.", "A coupling's neighbours are the number of such pairs that an atom of its first site has, on average.", "With the same couplings, quantum spins S would have mean-field and Curie–Weiss temperatures (S + 1)/S times as large as these classical ones.", "The model leaves out the spins' dipolar energy, which matters where they order at a few kelvin.", "The values leave out spin–orbit coupling.", "The remaining notes are on the crystal's structure and ground state.", "Nearly all the compounds of Ra from which the hull is built are copies of like elements' compounds, so a missing competing phase is likelier than usual.", "The gap in r²SCAN+rVV10 is typically 20 to 30% too narrow, by our tests.", "r²SCAN+rVV10 can choose the wrong magnetic order, or give one to a crystal that really has none."], "caution": "Some of these results are doubtful; see the notes after them.", "structure": {"cell": {"a": 17.692, "b": 4.117, "c": 8.652, "beta": 102.72}, "sites": [["Ag", "4i", 0.0182, 0, 0.7084], ["Ra", "4i", 0.3638, 0, 0.9299], ["Gd", "4i", 0.3374, 0, 0.4212], ["S", "2a", 0, 0, 0], ["S", "2d", 0, 0.5, 0.5], ["S", "4i", 0.1748, 0, 0.3702], ["S", "4i", 0.174, 0, 0.7977]], "relaxed_in": "r²SCAN+rVV10", "starting_structure": "a guess, made by putting other elements into another crystal's structure, with its cell estimated from like compounds, by learned potentials and a fit to DFT's volumes"}, "values": {"neel_temperature_K": null, "mean_field_temperature_K": null, "curie_weiss_temperature_K": -12, "model_keeps_the_order": false, "magnon_bandwidth_meV": null, "mean_spins_with_what_they_induce_μB": {"Gd": 7.0}, "chief_couplings": [{"pair": "Gd–Gd", "distance_Å": 4.12, "neighbours": 2, "spins": "parallel", "J_meV": -0.47}, {"pair": "Gd–Gd", "distance_Å": 4.19, "neighbours": 2, "spins": "opposed", "J_meV": -0.68}, {"pair": "Gd–Gd", "distance_Å": 5.61, "neighbours": 1, "spins": "opposed", "J_meV": -0.72}]}, "ground_state": {"method": "r²SCAN+rVV10", "program": "dft", "energy_above_hull_meV_per_atom": 16, "magnetic_order": "antiferromagnetic"}, "notes_on_the_results": {"notes": ["They are fitted to E = −Σ J e·e over pairs of unit vectors, so a positive J favours parallel spins. There are 5 couplings, out to 7.5 Å, which take in those of longer bonds. Of the couplings, 2 are too small to tell from none, and taken as none. The fit has no separate term for one bond within that reach, at 7.17 Å, so its coupling is either missing or taken in by others. The model lacks a coupling between spins two steps apart along a row of neighbours, at 8.2 Å, which no order in a merely doubled cell can show. The fit misses the energies by 0.05 meV per spin, where those energies span 2.3 meV per spin. So large a misfit could hide weak couplings that matter, so the results are rough. One of the orders lies 0.20 meV per spin below the calculated order.", "All of one atom's couplings add up to: Gd +1.16 meV. In such a sum each counts as positive where it favours this order. In the model, parallel spins lie 2.1 meV per spin above this order, with the structure held.", "Cooled in UppASD, the model ends in a spiral or canted state, 0.37 meV per spin below this order. That gain is 39.2% of the cooled state's energy. In that state the Gd–Gd pairs at 4.12 Å that are parallel in this order have a mean cosine of −0.75, and the Gd–Gd pairs at 4.19 Å that are opposed in this order have a mean cosine of −0.36.", "In a classical Monte Carlo (UppASD) the cooled state orders at 2.1 K, against 7.3 K in mean field. Since that state isn't the collinear order that was calculated, neither of its temperatures is given as a value. In one direction its order has next to no stiffness, since its layers or chains are hardly coupled or since couplings cancel, and a lone layer or chain of such spins never quite orders. So the Monte Carlo's figure is only an estimate: the temperature at which the order spreads across the finite sample that was simulated, or across one of its layers. Whether and where the real crystal orders would depend on its anisotropy and on quantum fluctuations, which are left out.", "The remaining notes are on the crystal's structure and ground state.", "A further run with spin–orbit coupling ended with markedly other moments than the ground state's, which may or may not be the coupling's doing."]}, "run_times": {"this_property": ["r²SCAN+rVV10 single point, 2 runs (12 atoms, 36 k-points, spin-polarised): 5.0 to 5.1 min each on 4 vCPUs (Intel Xeon).", "r²SCAN+rVV10 single point, 11 runs (24 atoms, spin-polarised): from 31 s to 3.4 min (both of those: 24 k-points) on 16 vCPUs, summing to 19 min.", "UppASD, classical Heisenberg Monte Carlo temperature scan with the model's ground state (2 spins and 5 couplings per cell, supercells of some thousands of spins): 79 s on 16 vCPUs (AMD EPYC).", "Together these used 6.2 vCPU-hours."]}}